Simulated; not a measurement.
{"property": "binding of a point defect to a dislocation", "host": "Au", "host_structure": "fcc", "dislocation": "1/2⟨110⟩ edge dislocation", "burgers_vector": "1/2⟨110⟩, 2.89 Å long", "line": "⟨112⟩", "glide_plane": "{111}", "defect": "Cr in place of Au", "series": ["Substitutes for Au, and its vacancy, at the 1/2⟨110⟩ edge dislocation in Au, by defect", "Cr in place of Au at the dislocations of Au, by dislocation", "Substitutional Cr at the 1/2⟨110⟩ edge dislocation in fcc elements, by host"], "definition": "The defect's energy in the perfect crystal less that at its best place found at the core, each over the same cell without it, so that a positive value means attraction. The defect is defined by the atoms added and removed, and may take any shape.", "cell": "A periodic cell of 744 atoms, 10.0 Å long along the line, has two straight dislocations of opposite sign. Each lies 26 Å from the nearest other, and the cell was strained to cancel its mean normal stresses across the line, which leaves shear stresses of up to 0.5 GPa. Like dislocations repeat every 45 Å on a glide plane, which makes a split or spread core narrower than a lone one. One dislocation takes the defect.", "method": "Plane-wave PAW DFT in our DFT code, at 0 K, with no vibrations or spin–orbit coupling. Every run has a cutoff of 330 eV (the middle of its fade, and below the program's default for many elements), with our DFT code's larger frozen core for Au, and Gaussian smearing of 0.25 eV. PBEsol relaxed the structures, at its own lattice. The values in r²SCAN and RPBE are single points on those, scaled to each one's own volume. Each supercell's energy follows our DFT code's search for lower electronic states, magnetic ones included. The reference is a perfect supercell of 288 atoms with the same length along the line. Forces are under 0.02 eV/Å, with the atoms over 12 Å across the line from the defect held, on a 1×1×2 k-mesh that is shifted by a quarter step. Half-shifted meshes of 1×2×6 and 3×3×6 in the two cells, run from the same moments with no new search, change PBEsol's binding by -0.02 eV, which is added to each method's value. They also decide between places within 0.08 eV.", "search": "At the core the learned potential PET-OMat made 38 relaxations, from unlike sites and from random leaps. DFT relaxed 6 structures: the lowest of those and some sites picked for their strain or bonding. The perfect crystal was searched likewise, with 1 in DFT.", "known_errors": "This kind of calculation narrowly missed its check against measurements. r²SCAN gave 9 of 13 bindings within a factor of 1.5 (median error 18%), while H in Al, N in Fe, O in Ta and Ag in Al were 36 to 70% too weak. Differences between like cases had 13 of 16 signs right, but a median error of 53%, where 50% was allowed. That covers only the hosts Al, Fe, Ni, Cu, Ag, Ta and W. In a test with embedded-atom potentials, this cell bound a vacancy 16% more strongly in Al and 26% more strongly in Cu than a cell over twice as wide. In 5 DFT repeats, a line at least half as long again changed the binding by 0.015 eV (3%) on average. In 11 random cases, a search twice as wide and from another seed changed none by over 0.03 eV (3%). On nine bindings in Al, Cu, Mo and W, eight of them in smaller cells, r²SCAN in VASP differed by 0.012 eV (2%) on average, and by at most 0.035 eV (9%). On 27 in Al, Nb and Ta it differed by 0.029 eV (4%) on average, and most for Fe, whose moments differed too: by 0.12 eV (14%) in Ta, and by 0.23 eV in Nb, where our DFT code found no binding. In 58 tests of r²SCAN, PBEsol and RPBE on small cells, these settings gave forces within 0.5% of those at 600 eV with the default cores.", "doubts": ["Some of these results are doubtful; see the notes after them."], "binding_energy_eV": {"PBEsol": 0.01, "r²SCAN": 0.0, "RPBE": 0.0}, "agreement": "At least one is within 0.03 eV of zero, so the sign is unsure. They span 0.01 eV, or 300% of their mean size.", "by_place": {"about": "PBEsol's binding at each unlike place that it relaxed, on the relaxations' mesh, plus the finer meshes' change of the best place's binding. So the other rows can be 0.1 eV off.", "columns": ["x from the core's middle (Å)", "y", "the clean site's volume (% over the crystal's)", "nearest atoms", "binding (eV)"], "rows": [[-2.9, -5.7, -0.7, "12 Au at 2.79–2.90 Å", 0.01], [5.6, -3.3, -1.0, "12 Au at 2.78–2.89 Å", -0.01], [15.3, -0.4, 0.0, "12 Au at 2.83–2.87 Å", -0.01, "between the dislocations"], [-5.5, -0.9, -1.3, "11 Au at 2.71–2.89 Å", -0.06], [-4.2, -0.9, -1.4, "11 Au at 2.71–2.91 Å", -0.06], [-4.7, 1.5, 5.3, "13 Au at 2.76–3.40 Å", -0.11]]}, "structures_in_PBEsol": {"about": "Of the main states. Atoms are given in Å from the guest, with z along the line, and at the core y normal to {111}. The crystal's nearest neighbours are 2.89 Å apart. A Löwdin charge depends on its basis, and suits only a comparison of the two places.", "clean_core": {"atoms_unlike_the_crystal's_by_common_neighbour_analysis_in_5.00_ang_of_line": {"hcp": 10, "other": 9}}, "at_the_core": {"ang_from_the_core's_middle": 6.4, "side": "the extra half-plane's (compressed)", "clean_site's_Voronoi_volume_percent_over_the_crystal's": -0.7, "nearest_atoms": "12 Au at 2.79–2.90 Å", "ang_off_its_site": 0.01, "host_atoms_that_moved_over_0.3_bonds": 0, "Lowdin_charge_e": 0.31, "moment_added_to_the_cell_muB": 3.9, "guest's_Hirshfeld_moment_muB": 3.48, "atoms": ["Cr 0.00 0.00 0.00", "Au 2.79 -0.02 -0.02", "Au -2.79 0.04 0.04", "Au -1.40 0.01 -2.45", "Au 1.40 -0.01 2.46", "Au -1.37 2.36 0.81", "Au 1.42 2.35 0.75", "Au 1.40 -0.02 -2.48", "Au -1.43 -2.34 -0.80", "Au -1.40 0.02 2.49", "Au 1.38 -2.37 -0.82", "Au -0.02 -2.35 1.66", "Au 0.02 2.36 -1.70", "Au -2.79 2.44 -1.65", "Au 0.03 2.39 3.29", "Au 2.82 -2.42 1.68", "Au -2.86 -2.35 1.71", "Au -0.02 -2.40 -3.33", "Au 2.83 2.40 -1.76"]}, "in_the_perfect_crystal": {"nearest_atoms": "12 Au at 2.85–2.86 Å", "ang_off_its_site": 0.0, "host_atoms_that_moved_over_0.3_bonds": 0, "Lowdin_charge_e": 0.32, "moment_added_to_the_cell_muB": 3.9, "guest's_Hirshfeld_moment_muB": 3.51, "atoms": ["Cr 0.00 0.00 0.00", "Au 0.00 2.33 -1.64", "Au -1.42 2.33 0.83", "Au 0.00 -2.33 1.64", "Au 1.42 -2.33 -0.83", "Au -2.85 0.00 0.00", "Au 2.85 0.00 0.00", "Au -1.43 0.00 -2.47", "Au 1.43 0.00 2.47", "Au 1.43 2.33 0.83", "Au 1.43 0.00 -2.47", "Au -1.43 -2.33 -0.83", "Au -1.42 0.00 2.47", "Au -2.89 2.36 -1.67", "Au 2.89 -2.36 1.67", "Au 2.89 2.36 -1.67", "Au -2.89 -2.36 1.67", "Au 0.00 2.36 3.34", "Au 0.00 -2.36 -3.34"]}}, "notes_on_the_results": {"doubts": ["The defect is hardly bound or is repelled, so the value is only that of the best place tried, 6 Å from the core's middle, and would tend to zero farther out."]}, "run_times": ["PBEsol relaxation of the host alone in the dipole's cell, with a search for lower electronic states, in our DFT code (744 atoms): 308 s on one H100.", "a search of a defect's sites and shapes, with the learned potential PET-OMat, 2 runs (288 to 744 atoms): 40 to 97 s each on 16 vCPUs (AMD EPYC 9755, Intel Xeon 6975P-C).", "PBEsol relaxation of the defect in the dipole's cell, with a search for lower electronic states, in our DFT code, 6 runs (744 atoms): 239 to 259 s each on one H100.", "PBEsol single point of the host alone in the dipole's cell, on a finer mesh, in our DFT code (744 atoms): 56 s on one H100.", "PBEsol single point of the defect in the dipole's cell, on a finer mesh, in our DFT code, 3 runs (744 atoms): 188 to 315 s each on one H100.", "r²SCAN single point of the defect in the dipole's cell, with a search for lower electronic states, in our DFT code (744 atoms): 181 s on one H100.", "r²SCAN single point of the host alone in the dipole's cell, with a search for lower electronic states, in our DFT code (744 atoms): 338 s on one H100.", "RPBE single point of the defect in the dipole's cell, with a search for lower electronic states, in our DFT code (744 atoms): 164 s on one H100.", "RPBE single point of the host alone in the dipole's cell, with a search for lower electronic states, in our DFT code (744 atoms): 200 s on one H100.", "PBEsol relaxation of the host alone in the perfect supercell, with a search for lower electronic states, in our DFT code (288 atoms): 30 s on one H100.", "PBEsol relaxation of the defect in the perfect supercell, with a search for lower electronic states, in our DFT code (288 atoms): 38 s on one H100.", "PBEsol single point of the host alone in the perfect supercell, on a finer mesh, in our DFT code (288 atoms): 30 s on one H100.", "PBEsol single point of the defect in the perfect supercell, on a finer mesh, in our DFT code (288 atoms): 80 s on one H100.", "r²SCAN single point of the defect in the perfect supercell, with a search for lower electronic states, in our DFT code (288 atoms): 29 s on one H100.", "r²SCAN single point of the host alone in the perfect supercell, with a search for lower electronic states, in our DFT code (288 atoms): 42 s on one H100.", "RPBE single point of the defect in the perfect supercell, with a search for lower electronic states, in our DFT code (288 atoms): 25 s on one H100.", "RPBE single point of the host alone in the perfect supercell, with a search for lower electronic states, in our DFT code (288 atoms): 31 s on one H100."]}